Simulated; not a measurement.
{"formula": "Ba3In2Si3", "space_group": "Cmcm", "property": "plasma frequency and Fermi velocity", "method": {"name": "r²SCAN", "program": "The DFT code and BoltzTraP2 26.3.1", "known_error": "In our tests on 28 metals, its plasma frequencies missed the measured ones by 13% in the median and were mostly too high, most of all in the magnets Fe and FeSn, at 1.7 and 2.6 times the measured."}, "notes": ["BoltzTraP2 interpolated the bands from 207 irreducible k-points. The sums over the Fermi surface are at 300 K, without spin–orbit coupling. The plasma frequency is Drude's, unscreened. All electrons are taken to have one mean free path λ, which isn't calculated. Correlations that make electrons heavier are left out."], "caution": "Some of these results are doubtful; see the notes after them.", "structure": {"cell": {"a": 4.684, "b": 13.062, "c": 15.827}, "sites": [["Ba", "4c", 0, 0.1545, 0.25], ["Ba", "8f", 0, 0.4347, 0.1057], ["In", "8f", 0, 0.2613, 0.5934], ["Si", "4c", 0, 0.8475, 0.25], ["Si", "8f", 0, 0.1391, 0.0477]], "relaxed_in": "r²SCAN", "starting_structure": "a guess, made by putting other elements into a known structure and scaling its cell"}, "values": {"plasma_frequency_eV": 1.37, "rms_fermi_velocity_1e5_m_per_s": 3.21, "resistivity_times_mean_free_path_1e-16_ohm_m2": 90.2, "lowest_plasma_frequency_eV": 1.15, "highest_plasma_frequency_eV": 1.63, "resistivity_times_mean_free_path_along_best_axis_1e-16_ohm_m2": 64.1, "resistivity_times_mean_free_path_along_worst_axis_1e-16_ohm_m2": 117}, "ground_state": {"method": "r²SCAN", "program": "dft", "energy_above_hull_meV_per_atom": 128, "magnetic_order": "none"}, "notes_on_the_results": {"notes": ["The plasma frequency is 1.63 eV along a, 1.28 along c and 1.15 along b, with a root mean square of 1.37. On their own k-mesh, these sums have 0.21 states per eV and atom at the Fermi level.", "The resistivity times λ is 64.1 × 10⁻¹⁶ Ω m² along a, 110 along c and 117 along b, with a harmonic mean of 90.2.", "In this method it has few carriers, whose number rests on a slight overlap of the bands, so these figures are only rough."]}, "run_times": {"this_property": ["r²SCAN single point with band energies, 5 runs (16 atoms, 96 k-points): from 9 s (bands at 40 k-points) to 39 s (bands at 320 k-points) on 16 vCPUs (AMD EPYC), summing to 2.1 min.", "BoltzTraP2, band interpolation and Boltzmann transport, 3 runs (16 atoms, 8 bands): from 2 s (40 irreducible k-points) to 2 s (207 irreducible k-points) on 4 vCPUs (Intel Xeon), summing to 6 s.", "Together these used 34 vCPU-minutes."]}}